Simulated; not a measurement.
{"formula": "Ba4Zn3F14", "space_group": "P-62m", "property": "elastic stiffness", "method": {"name": "r²SCAN, from the stresses under strains of about 1% with the atoms relaxed, at 0 K", "program": "dft", "known_error": "In our tests of r²SCAN on semiconductors and insulators without moments, the bulk modulus was typically 6% from the measured one (167 crystals), and the shear modulus 4%, mostly too high (57)."}, "notes": ["The constants are the independent ones, in Voigt's notation, with x along a and y in the plane of a and b.", "The first three moduli are a polycrystal's, as Hill's means of Reuss's and Voigt's bounds, and they give the sound speeds and the Debye temperature. The hydrostatic bulk modulus is a single crystal's, in the limit of zero pressure. The minimum conductivity is Cahill's estimate of what vibrations alone would carry in the same solid fully disordered, at high temperature, and isn't the crystal's.", "An elastically stable crystal can still have unstable vibrations.", "The remaining notes are on the crystal's structure and ground state.", "The gap of a halide in r²SCAN is typically 25 to 35% too narrow, by our tests."], "structure": {"cell": {"a": 7.09, "c": 7.428}, "sites": [["Ba", "2c", "1/3", "2/3", 0], ["Ba", "2e", 0, 0, 0.2431], ["Zn", "3g", 0.4729, 0, 0.5], ["F", "2d", "1/3", "2/3", 0.5], ["F", "3f", 0.73, 0, 0], ["F", "3g", 0.7503, 0, 0.5], ["F", "6i", 0.3947, 0, 0.2477]], "relaxed_in": "r²SCAN", "starting_structure": "a guess, made by putting other elements into another crystal's structure, and relaxing or resizing it with learned potentials"}, "values": {"bulk_modulus_GPa": 70.3, "shear_modulus_GPa": 26.9, "young_modulus_GPa": 71.7, "poisson_ratio": 0.33, "elastically_stable": true, "elastic_constants_GPa": {"C11": 106, "C12": 51.0, "C13": 54.8, "C33": 98.8, "C44": 28.7}, "density_g_per_cm3": 5.19, "hydrostatic_bulk_modulus_GPa": 70.3, "bulk_modulus_bounds_GPa": [70.3, 70.3], "shear_modulus_bounds_GPa": [26.8, 27.1], "universal_anisotropy_index": 0.05, "bulk_over_shear_modulus": 2.61, "young_moduli_along_x_y_z_GPa": [70.3, 70.3, 60.6], "linear_compressibilities_along_x_y_z_per_TPa": [4.61, 4.61, 5.0], "longitudinal_sound_speed_km_per_s": 4.52, "transverse_sound_speed_km_per_s": 2.28, "mean_sound_speed_km_per_s": 2.55, "debye_temperature_K": 306, "minimum_lattice_thermal_conductivity_W_per_m_K": 0.82}, "ground_state": {"method": "r²SCAN", "program": "dft", "energy_above_hull_meV_per_atom": 16, "magnetic_order": "none"}, "run_times": {"this_property": ["r²SCAN relaxation in a fixed cell for the elastic constants, 5 runs (21 atoms, 4×4×4 k-mesh): from 11 s (1 step) to 25 s (4 steps) on 16 vCPUs (AMD EPYC), summing to 98 s."]}}